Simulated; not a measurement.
{"formula": "Zr2Ti3Al", "space_group": "P-62c", "property": "orbital make-up of the electronic states", "method": {"name": "r²SCAN, with Löwdin's projections of the states", "program": "our DFT code", "known_error": "In our tests on 61 crystals, our DFT code and VASP agreed within 0.05 eV on a centre and 1 point on a share nine times in ten, but another choice of orbitals often changes a share by 10 to 60% of itself, and typically moves a centre by 0.1 eV, or by 0.3 for an early metal's d and 0.7 for a metal's p."}, "notes": ["Our DFT code projects the states on free atoms' orbitals, made orthogonal by Löwdin's method, and our own script averages over energy, so counts and shares are approximate.", "A shell's centre is the mean energy of the middle 80% of its filled states, over all its element's atoms, and its marks are the means around their 10% and 90% points. Its count includes its share of the bonds, so a formally empty shell has one too.", "Energies are from the Fermi level, and states are counted down to −17 eV. A shell may have gaps between its marks, so its centre is a mean and needn't be a level. Weight in a distant band can pull a mark far out, and the centre too.", "Densities of states are of both spins, and are converged to about 5%, except beside narrow peaks and in dips. Those at the Fermi level are averaged over about 0.1 eV, so beside a steep edge they take in its tail.", "The rest of the states lies in shells that aren't named, such as most elements' outer s, or in no orbital, as between the atoms. Most metals' empty p shells aren't projected on, so their neighbours' counts and shares take in part of that weight."], "structure": {"cell": {"a": 5.307, "c": 9.366}, "sites": [["Zr", "4f", "1/3", "2/3", 0.0294], ["Ti", "6h", 0.3385, 0.0803, 0.25], ["Al", "2a", 0, 0, 0]], "relaxed_in": "r²SCAN", "starting_structure": "a guess, made by putting other elements into another crystal's structure, and relaxing or resizing it with learned potentials"}, "values": {"filled_shells": {"Zr 4d": {"electrons_per_atom": 3.2, "centre_eV": -1.35, "lower_mark_eV": -3.1, "upper_mark_eV": -0.3}, "Ti 3d": {"electrons_per_atom": 2.9, "centre_eV": -1.09, "lower_mark_eV": -2.5, "upper_mark_eV": -0.2}, "Al 3p": {"electrons_per_atom": 2.6, "centre_eV": -2.22, "lower_mark_eV": -3.8, "upper_mark_eV": -0.5}}, "states_at_the_fermi_level_per_eV_per_atom": 1.02, "mean_states_per_eV_per_atom_in_ranges_from_the_fermi_level": {"−1.5 to 0 eV": 1.3, "−0.3 to 0 eV": 1.44, "0 to 0.3 eV": 0.82, "0 to 1.5 eV": 1.06}, "shares_at_the_fermi_level_percent": {"Ti 3d": 55, "Zr 4d": 28, "Al 3p": 6, "the rest": 10}, "states_at_the_fermi_level_per_eV_per_atom_of_its_element": {"Zr 4d": 0.86, "Ti 3d": 1.12, "Al 3p": 0.39}}, "ground_state": {"method": "r²SCAN", "program": "our DFT code", "energy_above_hull_meV_per_atom": 27, "magnetic_order": "none"}, "notes_on_the_results": {"notes": ["Within 1.5 eV of the Fermi level the density of states, per eV and atom and averaged over about 0.1 eV, is highest (1.97) at +1.45 eV. Within 1.5 eV of the Fermi level it is lowest (0.54) at +0.65 eV."]}, "run_times": {"this_property": ["Our DFT code, r²SCAN single point with density of states (12 atoms, 256 k-points, 1,372-point k-mesh for the density of states): 24 s on 16 vCPUs (AMD EPYC)."]}}